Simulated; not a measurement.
{"formula": "Fr2AuAs", "space_group": "Cmcm", "property": "band gap", "method": {"name": "HSE06, without phonons or spin–orbit coupling, but for the values that name the coupling", "program": "dft", "known_error": "In our tests on 150 semiconductors to which it gave 1 to 4 eV, HSE06 missed the measured gap by 0.3 eV on average, and was up to about 1 eV too narrow in ionic ones."}, "notes": ["HSE06's band edges were sought on its k-mesh, at points where the ground state's bands lie at or near their edges, and where its own levels pointed to a narrower gap. So a place that symmetry doesn't fix is usually taken from those bands, and is only rough.", "The change that spin–orbit coupling makes to the gap is from HSE06 made self-consistent with it.", "Coordinates of k are in the reciprocal axes of the conventional cell.", "The remaining notes are on the crystal's structure and ground state.", "Nearly all the compounds of Fr from which the hull is built are copies of like elements' compounds, so a missing competing phase is likelier than usual."], "structure": {"cell": {"a": 11.302, "b": 7.791, "c": 6.789}, "sites": [["Fr", "8g", 0.171, 0.342, 0.25], ["Au", "4a", 0, 0, 0], ["As", "4c", 0, 0.7648, 0.25]], "relaxed_in": "r²SCAN+rVV10", "starting_structure": "a guess, made by putting other elements into another crystal's structure, with its cell estimated from like compounds, by learned potentials and a fit to DFT's volumes"}, "values": {"band_gap_eV": 1.29, "gap_type": "direct", "valence_top_at": "near k = (0, 0.05, 0)", "conduction_bottom_at": "near k = (0, 0.05, 0)", "least_direct_gap_eV": 1.29, "band_gap_with_spin_orbit_eV": 1.25, "gap_type_with_spin_orbit": "indirect", "least_direct_gap_with_spin_orbit_eV": 1.28}, "ground_state": {"method": "r²SCAN+rVV10", "program": "dft", "energy_above_hull_meV_per_atom": 0, "band_gap_eV": 0.93, "band_gap_with_spin_orbit_eV": 0.89, "magnetic_order": "none"}, "notes_on_the_results": {"notes": ["The conduction bands are as low at the zone-boundary point k = (0.5, 0.5, 0), to within 0.01 eV."]}, "run_times": {"this_property": ["HSE06 single point with band energies (8 atoms, 64 k-points, bands at 1 k-point): 23 s on 32 vCPUs (Intel Xeon).", "HSE06 single point with band energies (8 atoms, 3×3×3 k-mesh, bands at 2 k-points): 13 s on 16 vCPUs (Intel Xeon).", "HSE06+SOC single point with band energies (8 atoms, 3×3×3 k-mesh, bands at 2 k-points): 27 min on 16 vCPUs (Intel Xeon).", "Together these used 7.4 vCPU-hours."]}}